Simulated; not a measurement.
{"material": "R-3m B(11-20) on F-43m ZnSe(110)", "family": "junctions of semiconductors and insulators", "design": {"substrate": "ZnSe", "film": "B", "fit": 1}, "method": "One abrupt interface between two stoichiometric slabs in vacuum, at 0 K, with the film strained to the substrate. Indices are on the axes of each space group's standard setting. Each crystal was relaxed beforehand in r²SCAN+rVV10 in VASP. The learned potential PET-MAD ranked its faces and endings, and with D3 chose the arrangement, and but for magnetic metals and some other magnets set the film's thinning and inner displacements and each slab's far face, which DFT holds as they are. r²SCAN+rVV10 in our DFT code (PAW, 480 eV, dipole correction) relaxed up to 6 Å on each side of the interface, and the same atoms of each slab alone, for up to three pairs of endings. The values are those of the pair with the highest work of separation less the cost of its two cuts, which is the potential's less what the bare slabs gain in DFT. Band edges are those of the unstrained bulk crystals in HSE06, plus any spin–orbit shift from r²SCAN in VASP, lined up by the atoms' potentials in each slab's middle, and followed to the interface along any field there.", "check_against_measurements": {"summary": "The valence offsets were compared with published measurements on 103 pairs, whatever face was measured, and the conduction offsets on 40, many of them derived from measured gaps. They were 0.91 and 0.93 eV off (root mean square). Half of the valence offsets were within 0.38 eV, but 19 missed by over 1 eV, and the worst by 3.9 eV. Sorted afterwards, those with a face that is said to be made neutral by a partly filled plane, or with a warning of a field, did no better than predicting no change, and those with a gap of over 6 eV were about 1.2 eV off. The work and the dipole are unchecked. About a fifth of the library was added after this comparison: most of its magnets, ordered alloys and semimetals, every crystal of over 24 atoms, and those with Pr, Nd or a noble gas.", "properties": {"valence offset": {"bar": "missed, with a mean error in a change of 0.92 eV, against a bar of 0.35 and 1.76 for predicting no change", "least_change_taken_as_resolved": "0.95 eV"}, "conduction offset": {"bar": "missed, with a mean error in a change of 0.70 eV, against a bar of 0.35 and 1.42 for predicting no change", "least_change_taken_as_resolved": "0.95 eV"}}}, "known_limit": "Our DFT code often warns that a k-mesh, which is shifted off Γ, lacks the crystal's symmetry. For 107 bulk crystals with that warning, the HSE06 gaps were within 0.1 eV of VASP's. Its effect on the slabs is untested.", "warnings": ["Nothing tests how far the two crystals would react in time, or whether this interface could be grown. Other faces, endings or oxygen contents can give very different values."], "caution": "Some of these results are doubtful; see the notes after them.", "substrate": {"formula": "ZnSe", "space_group": "F-43m", "lattice_lengths_A": [5.645, 5.645, 5.645], "face": "(110)", "cells_in_the_ending": 1, "outer_planes_before_relaxing": "ZnSe, ZnSe at 2.0 Å", "on_the_relaxed_bare_face": "each element's outermost atom lies at a depth of 0.0 Å for Se and 0.6 Å for Zn", "hse06_gap_eV": 2.34, "r2scan_rvv10_gap_without_spin_orbit_coupling_eV": 1.87, "spin_orbit_coupling_included": true, "bare_ionisation_energy_eV": 6.18, "bare_electron_affinity_eV": 3.84}, "film": {"formula": "B", "space_group": "R-3m", "lattice_lengths_A": [4.896, 4.896, 12.508], "face": "(11-20)", "cells_in_the_ending": 1, "outer_planes_before_relaxing": "B₂, B₂ at 0.6 Å, B₄ at 1.4 Å, B₄ at 2.4 Å (the cut goes through a plane of B₄, and leaves it partly filled, with B₂)", "note": "The lattice lengths are the unstrained crystal's, and the bare levels the strained film's.", "hse06_gap_eV": 2.05, "r2scan_rvv10_gap_without_spin_orbit_coupling_eV": 1.59, "spin_orbit_coupling_included": false, "bare_ionisation_energy_eV": 3.94, "bare_electron_affinity_eV": 1.89}, "fit": "2 cells of B(11-20) on 3 of ZnSe(110), with [2-201] along [1-1-2], in 67.6 Å² and 228 atoms; the film is strained by −0.1% and −4.3% in the plane and +0.2% along its normal", "values": {"valence_offset_eV": 1.2, "conduction_offset_eV": 0.91, "work_of_separation_J_per_m2": 1.27, "shortest_distance_across_A": 1.97, "interface_dipole_eV": -1.04, "alignment": "staggered (type II), with the lower conduction edge in ZnSe and the higher valence edge in B"}, "standard_errors": {}, "definitions": {"valence_offset_eV": "The film's valence edge less the substrate's.", "conduction_offset_eV": "The film's conduction edge less the substrate's.", "work_of_separation_J_per_m2": "The energy to part the interface into two relaxed slabs, with the film still strained.", "shortest_distance_across_A": "The shortest distance between an atom of the substrate and one of the film.", "interface_dipole_eV": "How far joining raises the film's levels against the substrate's, from where a common vacuum level puts them."}, "search": ["the learned potential PET-MAD, with D3's dispersion, relaxed 32 placings, and has a work of separation of 1.66 J/m² for this one", "ZnSe ends, before relaxing and in one cell of its face, in ZnSe, ZnSe at 2.0 Å", "B ends, before relaxing and in one cell of its face, in B₂, B₂ at 0.6 Å, B₄ at 1.4 Å, B₄ at 2.4 Å (the cut goes through a plane of B₄, and leaves it partly filled, with B₂)"], "other_endings": [], "bonding": "shortest distance across 1.97 Å (B–Se, the film's atom first); contacts within 1.17 times their covalent radii and 0.7 Å of both atoms' shortest: B–Se 5.9 per nm² at 1.97–2.18 Å, B–Zn 5.9 per nm² at 2.09–2.35 Å", "structure": {"cell_A": [[3.991, 5.645, 0.0], [-7.983, 5.645, 0.0], [0.0, 0.0, 50.4]], "symbols": "Zn Se Zn Se Zn Se Zn Se Zn Se Zn Se Zn Se Zn Se Zn Se Zn Se Zn Se Zn Se Zn Se Zn Se Zn Se Zn Se Zn Se Zn Se Zn Se Zn Se Zn Se Zn Se Zn Se Zn Se Zn Se Zn Se Zn Se Zn Se Zn Se Zn Se B B B B B B B B B B B B B B B B B B B B B B B B B B B B B B B B B B B B B B B B B B B B B B B B B B B B B B B B B B B B B B B B B B B B B B B B B B B B B B B B B B B B B B B B B B B B B B B B B B B B B B B B B B B B B B B B B B B B B B B B B B B B B B B B B B B B B B B B B B B B B B B B B B B B B B B B B B B B B B B B B B B B B B B B", "substrate_atoms": 60, "positions_from_the_learned_potential_A": [[-2.0, 8.88, 7.46], [-3.99, 4.36, 6.83], [-3.99, 5.63, 8.9], [-2.0, 7.05, 9.0], [-1.99, 8.48, 11.0], [-3.99, 9.9, 10.95], [-3.99, 5.64, 12.97], [-2.0, 7.06, 12.97], [-2.0, 8.47, 14.96], [-3.99, 9.88, 14.96], [-3.99, 5.64, 16.96], [-2.0, 7.06, 16.96], [-2.0, 8.47, 18.95], [-3.99, 9.88, 18.95], [-3.97, 5.67, 20.98], [-1.98, 7.08, 21.03], [-1.92, 8.42, 23.13], [-3.97, 9.74, 22.8], [-3.72, 4.68, 25.53], [-2.16, 7.3, 25.38], [1.99, 3.24, 7.46], [-3.99, 10.0, 6.83], [-3.99, 11.28, 8.9], [-5.99, 7.05, 9.0], [2.0, 2.83, 11.0], [0.0, 4.25, 10.95], [0.0, 0.0, 12.97], [-5.99, 7.06, 12.97], [2.0, 2.82, 14.96], [0.0, 4.23, 14.96], [0.0, 0.0, 16.96], [-5.99, 7.06, 16.96], [2.0, 2.82, 18.95], [0.0, 4.23, 18.95], [3.96, 5.65, 20.91], [-6.01, 7.03, 20.95], [1.82, 3.01, 22.74], [-0.08, 4.38, 23.05], [-0.15, 0.13, 24.5], [-6.54, 7.53, 25.35], [-2.0, 3.24, 7.46], [-0.0, 4.36, 6.83], [0.0, 5.63, 8.9], [2.0, 7.05, 9.0], [-1.99, 2.83, 11.0], [-3.99, 4.25, 10.95], [0.0, 5.64, 12.97], [-2.0, 1.41, 12.97], [-2.0, 2.82, 14.96], [-3.99, 4.23, 14.96], [0.0, 5.64, 16.96], [2.0, 7.06, 16.96], [-2.0, 2.82, 18.95], [-3.99, 4.23, 18.95], [-0.02, 5.62, 20.99], [1.97, 7.05, 20.86], [-1.99, 3.03, 22.73], [-4.03, 4.36, 23.04], [0.57, 3.97, 26.16], [1.82, 6.86, 24.22], [-3.9, 10.23, 43.57], [-2.23, 1.7, 43.57], [0.84, 6.1, 43.02], [-6.97, 5.84, 43.03], [3.54, 5.46, 42.22], [2.31, 6.47, 42.22], [-1.46, 2.63, 42.2], [-4.67, 9.31, 42.2], [-6.99, 5.96, 41.35], [0.87, 5.98, 41.35], [-0.02, 3.14, 41.33], [1.88, 3.16, 41.33], [-2.17, 1.73, 40.79], [-3.96, 10.22, 40.79], [0.91, 1.8, 40.7], [0.94, 4.5, 40.7], [-0.45, 4.03, 39.82], [-5.69, 7.91, 39.82], [2.38, 4.0, 39.82], [-0.53, 2.3, 39.83], [0.95, 4.54, 38.97], [0.91, 1.75, 38.97], [-3.96, 10.21, 38.83], [-2.17, 1.73, 38.83], [1.82, 3.14, 38.39], [0.03, 3.16, 38.39], [0.9, 5.99, 38.25], [-7.03, 5.95, 38.24], [3.55, 5.46, 37.38], [2.29, 6.49, 37.38], [-1.6, 2.59, 37.38], [-4.53, 9.36, 37.38], [-7.03, 5.95, 36.52], [0.9, 5.99, 36.52], [0.03, 3.16, 36.38], [1.82, 3.14, 36.38], [-2.17, 1.73, 35.93], [-3.96, 10.21, 35.93], [0.9, 1.75, 35.79], [0.95, 4.54, 35.79], [-0.44, 4.05, 34.93], [-5.69, 7.9, 34.93], [2.39, 4.0, 34.93], [-0.53, 2.3, 34.93], [0.96, 4.54, 34.07], [0.9, 1.75, 34.07], [-3.96, 10.21, 33.92], [-2.17, 1.73, 33.93], [1.82, 3.14, 33.48], [0.03, 3.16, 33.48], [0.9, 5.99, 33.34], [-7.03, 5.95, 33.34], [3.55, 5.46, 32.47], [2.29, 6.49, 32.47], [-1.6, 2.59, 32.47], [-4.53, 9.36, 32.47], [-7.03, 5.95, 31.61], [0.9, 5.99, 31.61], [0.03, 3.16, 31.47], [1.82, 3.14, 31.47], [-2.16, 1.72, 31.03], [-3.96, 10.22, 31.02], [0.91, 1.75, 30.87], [0.95, 4.54, 30.89], [-0.44, 4.03, 30.02], [-5.68, 7.92, 30.02], [2.4, 4.01, 30.02], [-0.53, 2.3, 30.0], [0.95, 4.51, 29.17], [0.92, 1.8, 29.13], [-3.95, 10.24, 28.99], [-2.15, 1.71, 29.02], [1.92, 3.18, 28.51], [-0.04, 3.14, 28.5], [0.88, 5.99, 28.51], [-7.01, 5.99, 28.45], [3.56, 5.47, 27.5], [2.21, 6.43, 27.51], [-1.59, 2.59, 27.56], [-4.57, 9.31, 27.58], [-6.86, 5.99, 26.71], [0.65, 5.91, 26.81], [1.52, 7.29, 26.12], [-3.74, 10.21, 26.19], [0.1, 7.41, 43.57], [-6.22, 4.52, 43.57], [-3.15, 8.92, 43.02], [-2.98, 3.02, 43.03], [-0.46, 8.29, 42.22], [-1.68, 9.3, 42.22], [-5.45, 5.45, 42.2], [-0.68, 6.49, 42.2], [-3.0, 3.14, 41.35], [-3.12, 8.8, 41.35], [-4.02, 5.96, 41.33], [-2.12, 5.98, 41.33], [-6.16, 4.55, 40.79], [0.03, 7.39, 40.79], [-3.08, 4.62, 40.7], [-3.05, 7.32, 40.7], [-4.44, 6.85, 39.82], [-1.69, 5.09, 39.82], [-1.61, 6.82, 39.82], [-4.52, 5.12, 39.83], [-3.05, 7.36, 38.97], [-3.08, 4.58, 38.97], [0.03, 7.39, 38.83], [-6.16, 4.56, 38.83], [-2.17, 5.96, 38.39], [-3.96, 5.98, 38.39], [-3.09, 8.81, 38.25], [-3.04, 3.13, 38.24], [-0.44, 8.28, 37.38], [-1.7, 9.31, 37.38], [-5.59, 5.41, 37.38], [-0.53, 6.54, 37.38], [-3.04, 3.13, 36.52], [-3.09, 8.81, 36.52], [-3.96, 5.98, 36.38], [-2.17, 5.97, 36.38], [-6.16, 4.55, 35.93], [0.03, 7.39, 35.93], [-3.09, 4.58, 35.79], [-3.04, 7.36, 35.79], [-4.43, 6.87, 34.93], [-1.7, 5.08, 34.93], [-1.6, 6.82, 34.93], [-4.53, 5.12, 34.93], [-3.04, 7.36, 34.07], [-3.09, 4.58, 34.07], [0.03, 7.39, 33.92], [-6.16, 4.56, 33.93], [-2.17, 5.96, 33.48], [-3.96, 5.98, 33.48], [-3.09, 8.81, 33.34], [-3.04, 3.13, 33.34], [-0.44, 8.28, 32.47], [-1.7, 9.31, 32.47], [-5.59, 5.41, 32.47], [-0.53, 6.54, 32.47], [-3.04, 3.13, 31.61], [-3.09, 8.81, 31.61], [-3.96, 5.98, 31.47], [-2.17, 5.97, 31.47], [-6.16, 4.54, 31.03], [0.04, 7.4, 31.04], [-3.09, 4.58, 30.9], [-3.05, 7.36, 30.91], [-4.44, 6.86, 30.05], [-1.7, 5.08, 30.06], [-1.62, 6.81, 30.06], [-4.52, 5.12, 30.05], [-3.05, 7.34, 29.18], [-3.08, 4.6, 29.18], [0.07, 7.4, 29.16], [-6.19, 4.57, 29.08], [-2.14, 5.97, 28.59], [-3.99, 5.96, 28.56], [-3.11, 8.79, 28.46], [-3.01, 3.14, 28.46], [-0.46, 8.27, 27.78], [-1.67, 9.32, 27.73], [-5.44, 5.45, 27.72], [-0.67, 6.47, 27.84], [-3.15, 3.1, 26.73], [-2.95, 8.79, 26.66], [-6.02, 4.57, 26.33], [-0.27, 7.33, 26.37]], "relaxed_positions_A": [[-2.0, 8.88, 7.46], [-3.99, 4.36, 6.83], [-3.99, 5.63, 8.9], [-2.0, 7.05, 9.0], [-1.99, 8.48, 11.0], [-3.99, 9.9, 10.95], [-3.99, 5.64, 12.97], [-2.0, 7.06, 12.97], [-2.0, 8.47, 14.96], [-3.99, 9.88, 14.96], [-3.99, 5.64, 16.96], [-2.0, 7.06, 16.96], [-2.0, 8.47, 18.95], [-3.99, 9.88, 18.95], [-3.98, 5.64, 21.0], [-1.99, 7.07, 21.0], [-1.87, 8.42, 23.05], [-3.96, 9.73, 22.84], [-3.2, 4.86, 25.56], [-2.11, 7.29, 25.32], [1.99, 3.24, 7.46], [-3.99, 10.0, 6.83], [-3.99, 11.28, 8.9], [-5.99, 7.05, 9.0], [2.0, 2.83, 11.0], [0.0, 4.25, 10.95], [0.0, 0.0, 12.97], [-5.99, 7.06, 12.97], [2.0, 2.82, 14.96], [0.0, 4.23, 14.96], [0.0, 0.0, 16.96], [-5.99, 7.06, 16.96], [2.0, 2.82, 18.95], [0.0, 4.23, 18.95], [3.96, 5.66, 20.91], [-6.01, 7.05, 20.97], [1.8, 3.04, 22.75], [-0.12, 4.38, 23.05], [0.01, 0.3, 24.34], [-6.49, 7.56, 25.36], [-2.0, 3.24, 7.46], [-0.0, 4.36, 6.83], [0.0, 5.63, 8.9], [2.0, 7.05, 9.0], [-1.99, 2.83, 11.0], [-3.99, 4.25, 10.95], [0.0, 5.64, 12.97], [-2.0, 1.41, 12.97], [-2.0, 2.82, 14.96], [-3.99, 4.23, 14.96], [0.0, 5.64, 16.96], [2.0, 7.06, 16.96], [-2.0, 2.82, 18.95], [-3.99, 4.23, 18.95], [-0.03, 5.6, 20.98], [1.96, 7.03, 20.85], [-2.01, 3.0, 22.7], [-4.03, 4.38, 23.1], [0.31, 3.85, 26.42], [1.85, 6.79, 24.2], [-3.89, 10.21, 43.63], [-2.23, 1.68, 43.62], [0.84, 6.08, 43.08], [-6.97, 5.82, 43.08], [3.54, 5.44, 42.27], [2.31, 6.45, 42.28], [-1.46, 2.61, 42.26], [-4.67, 9.29, 42.25], [-6.99, 5.94, 41.4], [0.87, 5.96, 41.4], [-0.02, 3.12, 41.38], [1.88, 3.14, 41.38], [-2.17, 1.71, 40.85], [-3.96, 10.2, 40.85], [0.91, 1.78, 40.75], [0.94, 4.48, 40.75], [-0.45, 4.01, 39.88], [-5.68, 7.89, 39.88], [2.38, 3.98, 39.88], [-0.52, 2.28, 39.88], [0.95, 4.52, 39.02], [0.91, 1.74, 39.02], [-3.96, 10.19, 38.88], [-2.17, 1.71, 38.89], [1.83, 3.12, 38.44], [0.03, 3.14, 38.44], [0.9, 5.97, 38.3], [-7.03, 5.93, 38.3], [3.55, 5.44, 37.44], [2.29, 6.47, 37.44], [-1.6, 2.57, 37.43], [-4.52, 9.34, 37.44], [-7.03, 5.93, 36.58], [0.9, 5.97, 36.57], [0.03, 3.14, 36.43], [1.83, 3.12, 36.43], [-2.17, 1.71, 35.98], [-3.96, 10.19, 35.99], [0.9, 1.73, 35.84], [0.96, 4.52, 35.84], [-0.44, 4.03, 34.98], [-5.69, 7.88, 34.98], [2.39, 3.98, 34.98], [-0.53, 2.28, 34.98], [0.96, 4.52, 34.12], [0.9, 1.73, 34.12], [-3.96, 10.19, 33.98], [-2.17, 1.71, 33.98], [1.83, 3.12, 33.53], [0.03, 3.14, 33.53], [0.9, 5.97, 33.39], [-7.03, 5.93, 33.39], [3.55, 5.44, 32.53], [2.29, 6.47, 32.53], [-1.6, 2.57, 32.53], [-4.52, 9.34, 32.53], [-7.03, 5.93, 31.67], [0.9, 5.97, 31.67], [0.03, 3.14, 31.52], [1.83, 3.12, 31.53], [-2.17, 1.71, 31.08], [-3.95, 10.19, 31.07], [0.9, 1.73, 30.92], [0.96, 4.52, 30.94], [-0.44, 4.03, 30.06], [-5.68, 7.88, 30.06], [2.41, 3.98, 30.07], [-0.55, 2.28, 30.05], [0.97, 4.52, 29.21], [0.9, 1.76, 29.17], [-3.96, 10.2, 28.98], [-2.14, 1.71, 29.01], [1.9, 3.15, 28.56], [0.01, 3.13, 28.58], [0.89, 5.97, 28.51], [-7.01, 5.99, 28.42], [3.56, 5.45, 27.47], [2.21, 6.43, 27.49], [-1.59, 2.56, 27.52], [-4.6, 9.27, 27.58], [-6.85, 5.98, 26.69], [0.64, 5.88, 26.8], [1.53, 7.25, 26.09], [-3.77, 10.18, 26.2], [0.1, 7.39, 43.63], [-6.22, 4.5, 43.62], [-3.15, 8.9, 43.08], [-2.98, 3.0, 43.08], [-0.45, 8.27, 42.27], [-1.68, 9.28, 42.28], [-5.45, 5.43, 42.26], [-0.68, 6.47, 42.25], [-3.0, 3.12, 41.4], [-3.12, 8.78, 41.4], [-4.01, 5.94, 41.38], [-2.11, 5.96, 41.38], [-6.16, 4.53, 40.85], [0.04, 7.37, 40.85], [-3.08, 4.6, 40.75], [-3.05, 7.3, 40.75], [-4.44, 6.83, 39.88], [-1.69, 5.07, 39.88], [-1.61, 6.8, 39.88], [-4.52, 5.1, 39.88], [-3.04, 7.34, 39.02], [-3.08, 4.56, 39.02], [0.03, 7.37, 38.88], [-6.16, 4.54, 38.89], [-2.17, 5.94, 38.44], [-3.96, 5.96, 38.44], [-3.09, 8.79, 38.3], [-3.04, 3.11, 38.3], [-0.44, 8.26, 37.44], [-1.7, 9.29, 37.44], [-5.59, 5.39, 37.43], [-0.53, 6.52, 37.44], [-3.04, 3.11, 36.58], [-3.09, 8.79, 36.57], [-3.96, 5.96, 36.43], [-2.17, 5.95, 36.43], [-6.16, 4.53, 35.98], [0.03, 7.37, 35.99], [-3.09, 4.56, 35.84], [-3.04, 7.34, 35.84], [-4.43, 6.85, 34.98], [-1.7, 5.06, 34.98], [-1.6, 6.8, 34.98], [-4.52, 5.11, 34.98], [-3.04, 7.34, 34.12], [-3.09, 4.56, 34.12], [0.03, 7.37, 33.98], [-6.16, 4.54, 33.98], [-2.17, 5.94, 33.53], [-3.96, 5.96, 33.53], [-3.09, 8.79, 33.39], [-3.04, 3.11, 33.39], [-0.44, 8.26, 32.53], [-1.7, 9.29, 32.53], [-5.59, 5.39, 32.53], [-0.53, 6.52, 32.53], [-3.04, 3.11, 31.67], [-3.09, 8.79, 31.67], [-3.96, 5.96, 31.52], [-2.17, 5.95, 31.53], [-6.17, 4.53, 31.06], [0.05, 7.37, 31.07], [-3.09, 4.55, 30.94], [-3.04, 7.34, 30.95], [-4.43, 6.84, 30.08], [-1.69, 5.06, 30.09], [-1.61, 6.8, 30.1], [-4.51, 5.11, 30.08], [-3.05, 7.33, 29.21], [-3.07, 4.58, 29.2], [0.1, 7.39, 29.15], [-6.2, 4.55, 29.07], [-2.12, 5.96, 28.62], [-3.99, 5.94, 28.59], [-3.12, 8.75, 28.44], [-2.99, 3.13, 28.44], [-0.44, 8.25, 27.76], [-1.67, 9.28, 27.72], [-5.44, 5.45, 27.72], [-0.67, 6.47, 27.84], [-3.12, 3.11, 26.69], [-2.98, 8.75, 26.68], [-6.1, 4.53, 26.39], [-0.24, 7.31, 26.36]], "largest_force_eV_per_A": 0.069}, "notes_on_the_results": {"warnings": ["The slab of B carries a field, by which its levels are put 0.15 eV higher at the interface than in its middle. The values are less sure for that.", "Alone, the slab of B has states deep in its gap, as a face that isn't fully reconstructed does. Its bare levels, the dipole and the work may therefore be far from a real surface's, and so may the line-up where the crystals hardly bond.", "The joined cell has next to no gap in r²SCAN, so the offsets depend on how the states there are filled.", "The joined cell has rearranged, moving an atom of Zn in ZnSe by 2.3 Å, and another search could end elsewhere.", "The crystals have begun to react or mix, and the values include that. These atoms have lost at least half of their shortest bonds to their own crystal, and are bonded to the other: 1 Zn of ZnSe (from Se to B)."]}, "run_times": ["structure search with the learned potential PET-MAD and D3 (228 atoms): 729 s on 16 vCPUs (AMD EPYC).", "r²SCAN+rVV10 potentials and edges of a bulk crystal in our DFT code, 2 runs (2 to 12 atoms): 4 to 5 s each on 16 vCPUs (AMD EPYC, Intel Xeon).", "HSE06 band edges of a bulk crystal in our DFT code, 2 runs (2 to 12 atoms): 6 to 7 s each on 16 vCPUs (AMD EPYC, Intel Xeon).", "r²SCAN+rVV10 relaxation of a slab in our DFT code, 3 runs (60 to 228 atoms): 30 to 582 s each on 16 vCPUs (AMD EPYC, Intel Xeon).", "r²SCAN+rVV10 single point of a slab in our DFT code, 3 runs (60 to 228 atoms): 35 to 522 s each on 16 vCPUs (AMD EPYC, Intel Xeon)."]}